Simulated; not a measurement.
{"reaction": "WF6 + HI → WF5I + HF", "what": "Protolysis in the gas: the I of HI takes the place of F on W, and that leaves with its H.", "about": "One reaction of two uncharged molecules in the gas. The first is a precursor for atomic layer or chemical vapour deposition, a fragment of one or the product of its earlier exchanges, and the other a co-reactant, etchant, by-product or radical that it may meet. Such reactions run where doses overlap, and are only analogues of those on a surface. The reaction was listed by rule, so the same pair may react faster in another way, and its molecules may never have been made. Each is taken as a monomer, though some, such as BH3 and many of Al's, dimerise. Formulas show which atoms are joined, and no multiple bonds.", "method": {"program": "PySCF 2.15.1, in Gaussian basis sets with density fitting. Elements beyond Kr have scalar-relativistic core potentials, and lighter ones no relativity.", "search": "The learned potential OrbMol-v2 searched each molecule's shapes, conformers and spins. It sought the path from random guesses with the bonds half made, and by drawing the free molecules together, and followed each saddle down on both sides. Isomers of one complex are taken to interconvert freely.", "structures": "The lowest few forms of each molecule and the lowest path's saddles were relaxed in ωB97X-D3(BJ), in def2-TZVP with def2-SVP on C and H. So were that path's intermediates, and the reactants' complex and the deepest one where the potential binds them by over 34 kJ/mol, in one whole spin. That functional also gave the harmonic vibrations (by finite differences), the dipoles, the Mayer bond orders and the Hirshfeld charges, whose free atoms are spherical, spin-restricted Hartree–Fock ones.", "energies": "Single points on those structures in def2-TZVPD, with no counterpoise correction. ωB97M-V is the main method, and each molecule has the spin that is lowest in it. Open shells are unrestricted, and so is a singlet saddle, pair's complex or molecule with a partly filled d shell, where ωB97X-D3(BJ) finds that lower. Those states were tested for stability only in that functional, from which the others start. The d⁰ molecules of Cr, Ru and Os were tested too, unless a doubt says otherwise, but are taken as open shells only where all four functionals prefer that by 8 kJ/mol or more, since exact exchange favours it. Other singlet molecules are restricted and untested. r²SCAN has no exact exchange, and usually puts barriers too low. Spin–orbit coupling is left out, but for the levels of free O, OH and halogen atoms, which are from separate first-order PBE0 runs in our DFT code.", "CCSD(T)": "On restricted Hartree–Fock orbitals with a frozen core, in def2-TZVPP, plus MP2's change on going to def2-QZVPP. It isn't extrapolated to a complete basis. Transition metals' outer s and p shells, and the d shells of Ga to Br and In to I, are correlated in these valence bases with no counterpoise correction, which overbinds their saddles and complexes (by up to 26 kJ/mol, or 39%, in a few tests in MP2).", "thermal_terms": "Ideal gases at 1 bar, of rigid rotors with unscaled harmonic vibrations, each in one conformer. The entropy of modes under about 100 cm⁻¹ is damped by Grimme's formula. All the methods share these terms.", "rates": "Transition-state theory from the free reactants over each saddle, with Eckart's tunnelling. That is in series with their meeting, as hard spheres 5 Å across, and with the products' parting, by detailed balance with such a meeting (or for a single product, with its falling apart at kT/h). They're forward rates, in the limit of high pressure, with any complex in a steady state. An error of 10 kJ/mol changes one eightfold at 300 °C. The shared entropies' error can be tenfold too, and isn't in the spread."}, "known_errors": ["Against measurements on small molecules, ωB97M-V missed three of our five marks. Its reaction enthalpies are off by 7 kJ/mol on average (8%) in 27 cases with no transition metal, which passed, and by 20 (24%) in 14 with one, which missed. Its 16 rates of abstraction are off threefold on average, which passed. Its 12 other rates are off twentyfold, and their changes between like cases by 106%, which missed. The worst are its only two of transition metals: Ti(NMe2)4 with NH3 is ten million times too slow, for no known reason, and Fe(CO)4 with H2, which changes spin, 20,000 times too fast. Its 20 activation energies are off by 7 kJ/mol (42%), which missed. In that order CCSD(T), which lacks that Ti case, is off by 6%, 16%, elevenfold, eightfold and 21%. Four more cases have no calculated rate. Nearly all the rates are of silanes and germanes, and none is of Mo, W, Ru, Rh or Ir, nor of an exchange between centres, a silylation, an addition to an oxo or a transfer of O.", "In 47 random cases with a rate, most of them small, a separate search from other random starts gave one over ten times higher in 1 (2%), by 300,000 times, and over ten times lower in 2.", "DFT refines only the potential's lowest saddle for a stage, unless that fails. "], "molecules": {"WF6": {"spin": "singlet", "reacting_bonds": ["W–F 1.84 Å, order 1.09"], "charges_e": ["W +0.99"], "dipole_D": 0.0, "symmetry_number": 24}, "HI": {"spin": "singlet", "reacting_bonds": ["H–I 1.61 Å, order 0.99"], "dipole_D": 0.51, "symmetry_number": 1}, "WF5I": {"spin": "singlet", "reacting_bonds": ["W–I 2.60 Å, order 1.25"], "charges_e": ["W +0.85"], "dipole_D": 1.58, "symmetry_number": 4}, "HF": {"spin": "singlet", "reacting_bonds": ["H–F 0.93 Å, order 0.97"], "dipole_D": 1.9, "symmetry_number": 1}}, "reaction_enthalpy_at_298_K_kJ_mol": {"ωB97M-V": 69.9, "PW6B95-D3(BJ)": 52.0, "PBE0-D3(BJ)": 50.8, "r²SCAN-D4": 60.7, "CCSD(T)": 53.6, "range": "19.1 kJ/mol, 33% of their mean size", "signs": "agree"}, "of_which_zero_point_kJ_mol": 5.1, "reaction_entropy_at_298_K_J_mol_K": 12.3, "ωB97M-V_reaction_free_energy_at_1_bar_kJ_mol": {"100 °C": 65.5, "200 °C": 64.5, "300 °C": 63.6, "400 °C": 62.6}, "paths": [{"whole_spin": "singlet", "tries": 192, "path": "The lowest found. A lower one may exist.", "stages": [{"saddle_between": "the reactants' complex and the products' complex, by descents in DFT", "imaginary_mode_cm-1": "804i", "enthalpy_over_the_free_reactants_at_298_K_kJ_mol": {"ωB97M-V": 128.9, "PW6B95-D3(BJ)": 118.3, "PBE0-D3(BJ)": 115.4, "r²SCAN-D4": 108.4, "CCSD(T)": 124.1, "range": "20.5 kJ/mol, 17% of their mean size", "signs": "agree"}, "of_which_zero_point_kJ_mol": 1.1, "entropy_at_298_K_J_mol_K": -129.1, "parting": ["W–F 2.05 Å, order 0.63", "H–I 1.75 Å, order 0.68"], "forming": ["W–I 2.99 Å, order 0.56", "H–F 1.30 Å, order 0.27"], "charge_on_the_first_reactants_atoms_e": -0.12, "structure_Å": "W 0.00 0.00 0.00; F 1.84 -0.09 0.08; F 0.49 1.77 0.13; F -0.55 0.14 1.74; F -1.41 0.88 -0.82; F 0.20 -0.77 -1.65; F 0.46 -1.87 0.69; I -2.32 -1.88 0.07; H -0.73 -2.38 0.60"}]}], "rates": {"°C": [100, 200, 300, 400], "log10_rate_constant_cm3_per_molecule_and_s": {"ωB97M-V": [-31.1, -27.2, -24.6, -22.8], "PW6B95-D3(BJ)": [-29.6, -26.0, -23.6, -22.0], "PBE0-D3(BJ)": [-29.2, -25.7, -23.4, -21.7], "r²SCAN-D4": [-28.2, -24.9, -22.7, -21.2], "CCSD(T)": [-30.4, -26.6, -24.2, -22.4], "range": [2.9, 2.3, 1.9, 1.6]}, "ωB97M-V_log10_chance_per_collision": [-21.4, -17.6, -15.1, -13.3], "ωB97M-V_limited_at_300_°C_by": "a saddle", "ωB97M-V_tunnelling_factor_at_the_highest_saddle": [1.5, 1.3, 1.2, 1.1]}, "doubts": ["Some of these results are doubtful; see the notes after them."], "notes_on_the_results": {"doubts": ["On the potential the singlet saddle's descent towards the products stops in a strained form, about 31 kJ/mol over them. The way between the two wasn't sought, so the barrier may be higher."]}, "run_times": ["search over shapes, conformers and spins, with the learned potential OrbMol-v2, 4 runs (2 to 7 atoms): 7 to 23 s each on 4 vCPUs (AMD EPYC, Intel Xeon).", "ωB97X-D3(BJ) relaxations and vibrations, and single points in four functionals, in PySCF, 2 runs (7 atoms): 278 to 457 s each on 8 vCPUs (AMD EPYC).", "ωB97X-D3(BJ) relaxations and vibrations, and single points in four functionals, in PySCF, 2 runs (2 atoms): 10 to 11 s each on 4 vCPUs (AMD EPYC).", "search for a reaction's path, with the learned potential OrbMol-v2, 2 runs (9 atoms): 164 to 430 s each on 16 vCPUs (AMD EPYC).", "ωB97X-D3(BJ) saddle search and vibrations, and single points in four functionals, in PySCF (9 atoms): 1,735 s on 8 vCPUs (AMD EPYC).", "CCSD(T) in a triple-zeta basis, and MP2 in that and a quadruple-zeta one, in PySCF, 3 runs (7 to 9 atoms): 630 to 3,243 s each on 16 vCPUs (AMD EPYC, Intel Xeon).", "CCSD(T) in a triple-zeta basis, and MP2 in that and a quadruple-zeta one, in PySCF, 2 runs (2 atoms): 4 to 5 s each on 4 vCPUs (AMD EPYC)."]}